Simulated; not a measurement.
{"material": "C2/m Ni₃Sn₄(001) on Fm-3m LaN(100)", "family": "metals on semiconductors and insulators", "design": {"substrate": "LaN", "film": "Ni3Sn4", "fit": 1}, "method": "One abrupt interface between two stoichiometric slabs in vacuum, at 0 K, with the film strained to the substrate. Indices are on the axes of each space group's standard setting. Each crystal was relaxed beforehand in r²SCAN+rVV10 in VASP. The learned potential PET-MAD ranked its faces and endings, and with D3 chose the arrangement, and but for magnetic metals and some other magnets set the film's thinning and inner displacements and each slab's far face, which DFT holds as they are. r²SCAN+rVV10 in our DFT code (PAW, 480 eV, dipole correction) relaxed up to 6 Å on each side of the interface, and the same atoms of each slab alone, for up to three pairs of endings. The values are those of the pair with the highest work of separation less the cost of its two cuts, which is the potential's less what the bare slabs gain in DFT. Band edges are those of the unstrained bulk crystals in HSE06, plus any spin–orbit shift from r²SCAN in VASP, lined up by the atoms' potentials in each slab's middle, and followed to the interface along any field there.", "check_against_measurements": {"summary": "The barriers were compared with published measurements on 249 pairs, whatever face was measured and with a pair's two barriers related by its measured gap, and were 0.45 eV off for electrons and 0.53 for holes (root mean square), with the largest misses on wide gaps. Their differences between two substrates under one metal beat predicting none, though for electrons only narrowly without the gaps of over 5 eV, but those between two metals on one substrate didn't: they were 0.44 eV off against 0.38, though 70% of those measured at 0.2 eV or more had the right sign. The works were compared with those of 62 pairs, mostly from liquid drops on ceramics or glass and then raised by 28% (the median by which the solid metals' calculated surface energies exceed their liquids' measured surface tensions), and were 0.76 J/m² too high on average, most of all on nitrides, SiC and diamond, and their differences were worse than predicting none (1.04 against 0.54 J/m²). The dipole is unchecked. Where two metals' barriers were calculated to differ by 0.65 eV or more, the measured difference was typically a third of that, so a ranking of metals is the calculation's, and may not hold in real contacts. The 25 electron barriers that were calculated at 0.6 eV or less, with 1.5 eV or more for holes, were 0.5 eV too low on average. About a fifth of the library was added after this comparison: most of its magnets, ordered alloys and semimetals, every crystal of over 24 atoms, and those with Pr, Nd or a noble gas. Eleven electron barriers with those metals, seven of them Cr's, were then 0.77 eV off, or 0.43 without Cr on BN, which was 2.2 eV too low. Three more were stopped unfinished.", "properties": {"electron barrier": {"bar": "missed, with an error in a change of substrate of 0.63 eV, against a bar of 0.40 and 1.31 for predicting no change", "least_change_taken_as_resolved": "0.65 eV"}, "hole barrier": {"bar": "missed, with an error in a change of substrate of 0.80 eV, against a bar of 0.40 and 1.71 for predicting no change", "least_change_taken_as_resolved": "0.8 eV"}}, "failed": {"a barrier's change between two metals on one substrate": "an error of 0.44 eV, against a bar of 0.40 and 0.38 for predicting no change", "work of separation": "an error in a change of 1.04 J/m², against a bar of 0.45 and 0.54 for predicting no change"}}, "known_limit": "Against measurements of liquid metals on crystals with a gap, this method's works of separation did worse than predicting no change. They are those of ideal, clean faces, and can be many times the measured ones, above all on diamond, SiC and nitrides. Our DFT code often warns that a k-mesh, which is shifted off Γ, lacks the crystal's symmetry. For 107 bulk crystals with that warning, the HSE06 gaps were within 0.1 eV of VASP's. Its effect on the slabs is untested.", "warnings": ["Nothing tests how far the two crystals would react in time, or whether this interface could be grown. Other faces, endings or oxygen contents can give very different values."], "caution": "Some of these results are doubtful; see the notes after them.", "substrate": {"formula": "LaN", "space_group": "Fm-3m", "lattice_lengths_A": [5.29, 5.29, 5.29], "face": "(100)", "cells_in_the_ending": 1, "outer_planes_before_relaxing": "LaN, LaN at 2.6 Å", "on_the_relaxed_bare_face": "each element's outermost atom lies at a depth of 0.0 Å for La and 0.2 Å for N", "hse06_gap_eV": 0.64, "r2scan_rvv10_gap_without_spin_orbit_coupling_eV": 0.13, "spin_orbit_coupling_included": true, "bare_ionisation_energy_eV": 3.42, "bare_electron_affinity_eV": 2.78}, "film": {"formula": "Ni3Sn4", "space_group": "C2/m", "lattice_lengths_A": [12.135, 4.041, 5.201], "face": "(001)", "cells_in_the_ending": 1, "outer_planes_before_relaxing": "NiSn, Sn at 0.7 Å, Ni at 1.7 Å, Sn at 2.6 Å", "on_the_relaxed_bare_face": "each element's outermost atom lies at a depth of 0.0 Å for Sn and 0.1 Å for Ni", "note": "The lattice lengths are the unstrained crystal's, and the bare levels the strained film's.", "bare_work_function_eV": 4.45}, "fit": "3 cells of Ni₃Sn₄(001) on 5 of LaN(100), with [130] along [01-3], in 70.0 Å² and 153 atoms; the film is strained by −2.4% and −2.5% in the plane and +2.5% along its normal", "values": {"electron_barrier_eV": -0.31, "hole_barrier_eV": 0.96, "work_of_separation_J_per_m2": 1.36, "shortest_distance_across_A": 1.85, "interface_dipole_eV": 1.98}, "standard_errors": {"electron_barrier_eV": 0.31, "hole_barrier_eV": 0.31, "interface_dipole_eV": 0.31}, "definitions": {"electron_barrier_eV": "The substrate's conduction edge less the Fermi level.", "hole_barrier_eV": "The Fermi level less the substrate's valence edge.", "work_of_separation_J_per_m2": "The energy to part the interface into two relaxed slabs, with the film still strained.", "shortest_distance_across_A": "The shortest distance between an atom of the substrate and one of the film.", "interface_dipole_eV": "How far joining raises the film's levels against the substrate's, from where a common vacuum level puts them.", "standard_errors": "Rough allowances for tied endings, a field in a slab, charge in r²SCAN's bands or a semimetal's gap on the k-mesh. They aren't statistical, and leave out the method's own error."}, "search": ["the learned potential PET-MAD, with D3's dispersion, relaxed 32 placings, and has a work of separation of 1.48 J/m² for this one", "LaN ends, before relaxing and in one cell of its face, in LaN, LaN at 2.6 Å", "Ni₃Sn₄ ends, before relaxing and in one cell of its face, in NiSn, Sn at 0.7 Å, Ni at 1.7 Å, Sn at 2.6 Å"], "other_endings": [], "bonding": "shortest distance across 1.85 Å (Ni–N, the film's atom first); contacts within 1.17 times their covalent radii and 0.7 Å of both atoms' shortest: Ni–N 4.3 per nm² at 1.85–2.06 Å, Sn–N 2.9 per nm² at 2.23–2.36 Å, Sn–La 8.6 per nm² at 3.17–3.64 Å", "structure": {"cell_A": [[3.741, 7.481, 0.0], [-7.481, 3.741, 0.0], [0.0, 0.0, 50.4]], "symbols": "La N La N La N La N La N La N La N La N La N La N La N La N La N La N La N La N La N La N La N La N La N La N La N La N La N La N La N La N La N La N La N La N La N La N La N La N La N La N La N La N La N La N La N La N La N Ni Sn Sn Ni Sn Sn Ni Ni Sn Sn Ni Sn Sn Ni Ni Sn Sn Ni Sn Sn Ni Ni Sn Sn Ni Sn Sn Ni Ni Sn Sn Ni Sn Sn Ni Ni Sn Sn Ni Sn Sn Ni Ni Sn Sn Ni Sn Sn Ni Ni Sn Sn Ni Sn Sn Ni Ni Sn Sn Ni Sn Sn Ni", "substrate_atoms": 90, "positions_from_the_learned_potential_A": [[-3.74, 3.74, 6.83], [-1.88, 5.6, 6.92], [-1.87, 5.61, 9.36], [-3.74, 3.74, 9.28], [-3.74, 3.74, 11.95], [-1.87, 5.61, 11.95], [-1.87, 5.61, 14.6], [-3.74, 3.74, 14.6], [-3.74, 3.74, 17.24], [-1.87, 5.61, 17.24], [-1.87, 5.61, 19.89], [-3.74, 3.74, 19.89], [-3.74, 3.74, 22.53], [-1.87, 5.61, 22.53], [-1.85, 5.59, 25.12], [-3.71, 3.75, 25.09], [-3.8, 3.71, 27.58], [-1.8, 5.62, 27.74], [-3.74, 7.48, 6.83], [-1.88, 9.34, 6.92], [-1.87, 9.35, 9.36], [-3.74, 7.48, 9.28], [-3.74, 7.48, 11.95], [-1.87, 9.35, 11.95], [-1.87, 9.35, 14.6], [-3.74, 7.48, 14.6], [-3.74, 7.48, 17.24], [-1.87, 9.35, 17.24], [-1.87, 9.35, 19.89], [-3.74, 7.48, 19.89], [-3.74, 7.48, 22.53], [-1.87, 9.35, 22.53], [-1.87, 9.3, 25.07], [-3.72, 7.49, 25.15], [-3.78, 7.46, 27.64], [-1.92, 9.32, 27.56], [-7.48, 3.74, 6.83], [-5.62, 5.6, 6.92], [-5.61, 5.61, 9.36], [-0.0, 0.0, 9.28], [-7.48, 3.74, 11.95], [-5.61, 5.61, 11.95], [-5.61, 5.61, 14.6], [0.0, 0.0, 14.6], [0.0, 0.0, 17.24], [-5.61, 5.61, 17.24], [-5.61, 5.61, 19.89], [-7.48, 3.74, 19.89], [0.0, 0.0, 22.53], [-5.61, 5.61, 22.53], [-5.61, 5.63, 25.04], [3.72, 7.48, 25.1], [-3.66, 11.15, 27.54], [-5.61, 5.65, 27.45], [0.0, 3.74, 6.83], [1.86, 5.6, 6.92], [1.87, 5.61, 9.36], [-0.0, 3.74, 9.28], [0.0, 3.74, 11.95], [1.87, 5.61, 11.95], [1.87, 5.61, 14.6], [-0.0, 3.74, 14.6], [-0.0, 3.74, 17.24], [1.87, 5.61, 17.24], [1.87, 5.61, 19.89], [0.0, 3.74, 19.89], [-0.0, 3.74, 22.53], [1.87, 5.61, 22.53], [1.85, 5.62, 25.13], [-0.02, 3.76, 25.18], [-0.01, 3.67, 27.72], [1.96, 5.75, 27.67], [0.0, 7.48, 6.83], [-1.88, 1.86, 6.92], [-1.87, 1.87, 9.36], [-0.0, 7.48, 9.28], [0.0, 7.48, 11.95], [-1.87, 1.87, 11.95], [-1.87, 1.87, 14.6], [-0.0, 7.48, 14.6], [-0.0, 7.48, 17.24], [-1.87, 1.87, 17.24], [-1.87, 1.87, 19.89], [0.0, 7.48, 19.89], [-0.0, 7.48, 22.53], [-1.87, 1.87, 22.53], [-1.87, 1.88, 25.12], [0.01, 7.48, 25.18], [0.03, 7.53, 27.72], [-1.98, 2.06, 27.67], [-2.21, 6.87, 43.43], [-4.37, 8.23, 43.57], [-6.32, 5.5, 43.06], [-4.19, 6.21, 41.96], [-1.99, 6.94, 40.95], [-5.19, 7.95, 40.4], [-6.16, 5.55, 40.23], [0.37, 3.57, 38.57], [-3.12, 8.64, 38.45], [-5.07, 5.91, 37.8], [-2.91, 6.62, 36.84], [0.5, 3.59, 35.88], [-3.93, 8.34, 35.23], [-4.93, 5.93, 35.11], [1.59, 3.96, 33.42], [0.61, 1.6, 33.34], [-3.82, 6.3, 32.7], [-1.7, 7.05, 31.64], [1.77, 3.85, 30.76], [-2.62, 8.97, 30.14], [-5.53, 5.57, 29.29], [-3.45, 10.61, 43.43], [1.87, 8.23, 43.57], [-0.09, 5.5, 43.06], [2.04, 6.21, 41.96], [-3.24, 10.68, 40.95], [1.04, 7.95, 40.4], [0.08, 5.55, 40.23], [-0.88, 7.32, 38.57], [-0.63, 1.16, 38.45], [1.17, 5.91, 37.8], [-4.15, 10.36, 36.84], [-0.74, 7.33, 35.88], [-1.44, 0.86, 35.23], [1.3, 5.93, 35.11], [0.4, 7.69, 33.42], [-0.63, 5.33, 33.27], [2.42, 6.24, 32.6], [-2.85, 10.77, 31.87], [0.56, 7.69, 30.82], [-0.22, 1.24, 30.41], [2.27, 6.03, 29.61], [-0.96, 3.13, 43.43], [-3.12, 4.49, 43.57], [-1.33, 9.24, 43.06], [-2.95, 2.47, 41.96], [-0.74, 3.2, 40.95], [-3.94, 4.21, 40.4], [-1.17, 9.29, 40.23], [-5.87, 3.57, 38.57], [-1.87, 4.9, 38.45], [-3.82, 2.17, 37.8], [-1.66, 2.88, 36.84], [-5.73, 3.59, 35.88], [-2.69, 4.6, 35.23], [-3.68, 2.19, 35.11], [-4.59, 3.96, 33.44], [-1.83, 8.99, 33.34], [-2.54, 2.55, 32.68], [-0.53, 3.44, 31.59], [-4.42, 3.88, 30.78], [-1.79, 5.2, 29.94], [-2.29, 2.48, 29.75]], "relaxed_positions_A": [[-3.74, 3.74, 6.83], [-1.88, 5.6, 6.92], [-1.87, 5.61, 9.36], [-3.74, 3.74, 9.28], [-3.74, 3.74, 11.95], [-1.87, 5.61, 11.95], [-1.87, 5.61, 14.6], [-3.74, 3.74, 14.6], [-3.74, 3.74, 17.24], [-1.87, 5.61, 17.24], [-1.87, 5.61, 19.89], [-3.74, 3.74, 19.89], [-3.74, 3.74, 22.53], [-1.87, 5.61, 22.53], [-1.86, 5.58, 25.19], [-3.73, 3.73, 25.15], [-3.8, 3.7, 27.67], [-1.8, 5.59, 27.82], [-3.74, 7.48, 6.83], [-1.88, 9.34, 6.92], [-1.87, 9.35, 9.36], [-3.74, 7.48, 9.28], [-3.74, 7.48, 11.95], [-1.87, 9.35, 11.95], [-1.87, 9.35, 14.6], [-3.74, 7.48, 14.6], [-3.74, 7.48, 17.24], [-1.87, 9.35, 17.24], [-1.87, 9.35, 19.89], [-3.74, 7.48, 19.89], [-3.74, 7.48, 22.53], [-1.87, 9.35, 22.53], [-1.9, 9.31, 25.15], [-3.71, 7.49, 25.22], [-3.8, 7.42, 27.74], [-1.97, 9.29, 27.8], [-7.48, 3.74, 6.83], [-5.62, 5.6, 6.92], [-5.61, 5.61, 9.36], [-0.0, 0.0, 9.28], [-7.48, 3.74, 11.95], [-5.61, 5.61, 11.95], [-5.61, 5.61, 14.6], [0.0, 0.0, 14.6], [0.0, 0.0, 17.24], [-5.61, 5.61, 17.24], [-5.61, 5.61, 19.89], [-7.48, 3.74, 19.89], [0.0, 0.0, 22.53], [-5.61, 5.61, 22.53], [-5.63, 5.61, 25.1], [3.74, 7.47, 25.18], [-3.75, 11.22, 27.67], [-5.62, 5.6, 27.49], [0.0, 3.74, 6.83], [1.86, 5.6, 6.92], [1.87, 5.61, 9.36], [-0.0, 3.74, 9.28], [0.0, 3.74, 11.95], [1.87, 5.61, 11.95], [1.87, 5.61, 14.6], [0.0, 3.74, 14.6], [0.0, 3.74, 17.24], [1.87, 5.61, 17.24], [1.87, 5.61, 19.89], [0.0, 3.74, 19.89], [0.0, 3.74, 22.53], [1.87, 5.61, 22.53], [1.84, 5.6, 25.19], [-0.04, 3.76, 25.19], [0.02, 3.68, 27.81], [1.9, 5.73, 27.65], [0.0, 7.48, 6.83], [-1.88, 1.86, 6.92], [-1.87, 1.87, 9.36], [-0.0, 7.48, 9.28], [0.0, 7.48, 11.95], [-1.87, 1.87, 11.95], [-1.87, 1.87, 14.6], [0.0, 7.48, 14.6], [0.0, 7.48, 17.24], [-1.87, 1.87, 17.24], [-1.87, 1.87, 19.89], [0.0, 7.48, 19.89], [0.0, 7.48, 22.53], [-1.87, 1.87, 22.53], [-1.89, 1.88, 25.18], [-0.04, 7.49, 25.24], [-0.0, 7.51, 27.8], [-1.98, 2.04, 27.7], [-2.14, 6.92, 43.52], [-4.3, 8.28, 43.66], [-6.26, 5.55, 43.15], [-4.13, 6.26, 42.05], [-1.93, 6.99, 41.04], [-5.13, 8.0, 40.49], [-6.09, 5.6, 40.33], [0.43, 3.62, 38.66], [-3.06, 8.69, 38.54], [-5.0, 5.96, 37.89], [-2.84, 6.67, 36.93], [0.57, 3.64, 35.97], [-3.87, 8.39, 35.32], [-4.86, 5.98, 35.2], [1.61, 4.0, 33.51], [0.67, 1.63, 33.46], [-3.73, 6.37, 32.8], [-1.65, 7.16, 31.62], [1.85, 3.86, 30.88], [-2.53, 9.09, 30.08], [-5.5, 5.59, 29.34], [-3.39, 10.66, 43.52], [1.93, 8.28, 43.66], [-0.02, 5.55, 43.15], [2.11, 6.26, 42.05], [-3.17, 10.73, 41.04], [1.11, 8.0, 40.49], [0.14, 5.6, 40.33], [-0.82, 7.36, 38.66], [-0.56, 1.21, 38.54], [1.23, 5.96, 37.89], [-4.09, 10.41, 36.93], [-0.68, 7.38, 35.97], [-1.37, 0.91, 35.32], [1.37, 5.98, 35.2], [0.45, 7.73, 33.51], [-0.59, 5.41, 33.36], [2.5, 6.26, 32.67], [-2.75, 10.82, 31.92], [0.67, 7.69, 30.89], [-0.12, 1.35, 30.58], [2.12, 5.9, 29.55], [-0.9, 3.18, 43.52], [-3.06, 4.54, 43.66], [-1.27, 9.29, 43.15], [-2.88, 2.52, 42.05], [-0.68, 3.25, 41.04], [-3.88, 4.26, 40.49], [-1.11, 9.34, 40.33], [-5.8, 3.62, 38.66], [-1.81, 4.95, 38.54], [-3.76, 2.22, 37.89], [-1.59, 2.93, 36.93], [-5.66, 3.64, 35.97], [-2.62, 4.65, 35.32], [-3.62, 2.23, 35.2], [-4.53, 4.01, 33.52], [-1.8, 9.04, 33.4], [-2.49, 2.58, 32.78], [-0.49, 3.55, 31.7], [-4.31, 4.0, 30.89], [-1.72, 5.22, 30.02], [-2.19, 2.38, 29.72]], "largest_force_eV_per_A": 0.052}, "notes_on_the_results": {"warnings": ["The Fermi level has reached r²SCAN's own conduction band, whose carriers hold it back, so the barriers are less sure. The edges are read just behind the relaxed atoms.", "A negative barrier's size isn't reliable, since the edges were corrected after the charge had settled, and the k-mesh misses the band's extremum. It means that there is little or no barrier, and that the other is about the gap.", "The joined cell has rearranged, moving an atom of Ni in Ni₃Sn₄ by 2.2 Å, and another search could end elsewhere.", "The crystals have begun to react or mix, and the values include that. These atoms have lost at least half of their shortest bonds to their own crystal, and are bonded to the other: 1 Ni of Ni₃Sn₄ (from Sn to N)."]}, "run_times": ["structure search with the learned potential PET-MAD and D3 (153 atoms): 377 s on 16 vCPUs (AMD EPYC).", "r²SCAN+rVV10 potentials and edges of a bulk crystal in our DFT code (2 atoms): 3 s on 16 vCPUs (AMD EPYC).", "HSE06 band edges of a bulk crystal in our DFT code (2 atoms): 4 s on 16 vCPUs (AMD EPYC).", "r²SCAN+rVV10 relaxation of a slab in our DFT code, 3 runs (63 to 153 atoms): 175 to 427 s each on 16 vCPUs (AMD EPYC, Intel Xeon).", "r²SCAN+rVV10 single point of a slab in our DFT code, 3 runs (63 to 153 atoms): 112 to 571 s each on 16 vCPUs (Intel Xeon)."]}